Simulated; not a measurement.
{"formula": "CaPtAuGe2", "space_group": "P4/nmm", "property": "Bader charges", "method": {"name": "r²SCAN, with Bader's analysis of the density", "program": "our DFT code", "known_error": "In our tests on over 100 crystals, our DFT code's and VASP's mean charges of an element differed by 0.01 e in the median, and by about 0.3 e at most, in perchlorates, where our DFT code's match a calculation with all the electrons."}, "notes": ["Sites are numbered by element in the order of the structure's list, and are given only where an element's atoms differ by 0.05 e or more.", "A Bader charge is not an oxidation state: in a salt it's usually smaller, and in an alloy it also counts how the atoms share the space.", "Our own script averages the atoms' charges, and gives any maximum of the density on a bond between two like atoms of a non-metal or metalloid to those atoms.", "Electrons between the atoms, as in an electride, count as an atom's unless the density has a maximum there.", "The values leave out spin–orbit coupling."], "structure": {"origin_choice": 2, "cell": {"a": 4.386, "c": 10.186}, "sites": [["Ca", "2c", 0.25, 0.25, 0.2519], ["Pt", "2c", 0.25, 0.25, 0.6177], ["Au", "2a", 0.75, 0.25, 0], ["Ge", "2b", 0.75, 0.25, 0.5], ["Ge", "2c", 0.25, 0.25, 0.8566]], "relaxed_in": "r²SCAN", "starting_structure": "a guess, made by putting other elements into another crystal's structure, and relaxing or resizing it with learned potentials"}, "values": {"mean_charges_e": {"Ca": 1.46, "Pt": -1.28, "Au": -0.69, "Ge": 0.26}, "charges_of_unlike_sites_e": {"Ge1": 0.38, "Ge2": 0.13}, "mean_basin_volumes_Å3": {"Ca": 14.0, "Pt": 25.5, "Au": 23.7, "Ge": 17.4}}, "ground_state": {"method": "r²SCAN", "program": "our DFT code", "energy_above_hull_meV_per_atom": 4, "magnetic_order": "none"}, "run_times": {"this_property": ["Our DFT code, r²SCAN single point with Bader charges (10 atoms, 432 k-points): 30 s on 4 vCPUs (AMD EPYC)."]}}